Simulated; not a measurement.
{"formula": "LaMo2O7F", "space_group": "P2/c", "property": "band gap", "method": {"name": "HSE06, without phonons or spin–orbit coupling, but for the values that name the coupling", "program": "dft"}, "notes": ["Coordinates of k are in the reciprocal axes of the conventional cell."], "values": {"band_gap_eV": 4.62, "gap_type": "direct", "valence_top_at": "zone-boundary point k = (0.5, 0.5, 0)", "conduction_bottom_at": "zone-boundary point k = (0.5, 0.5, 0)", "least_direct_gap_eV": 4.62, "band_gap_with_spin_orbit_eV": 4.62}, "structure": {"cell": {"a": 4.573, "b": 6.913, "c": 11.458, "beta": 90.78}, "sites": [["La", "2e", 0, 0.1849, 0.25], ["Mo", "4g", 0.1067, 0.3465, 0.5965], ["O", "2e", 0, 0.5562, 0.25], ["O", "4g", 0.0033, 0.3578, 0.4375], ["O", "4g", 0.0199, 0.106, 0.6252], ["O", "4g", 0.4774, 0.3561, 0.6002], ["F", "2f", 0.5, 0.1943, 0.25]], "relaxed_in": "r²SCAN", "starting_structure": "a guess, made by putting other elements into another crystal's structure, and relaxing or resizing it with learned potentials"}, "ground_state": {"method": "r²SCAN", "program": "dft", "energy_above_hull_meV_per_atom": 30, "band_gap_eV": 3.55, "magnetic_order": "none"}, "notes_on_the_results": {"notes": ["Spin–orbit coupling doesn't change the gap in r²SCAN on this structure, and so is taken not to change HSE06's."], "on_the_method": {"known_error": "In our tests on 35 oxides of early transition metals to which it gave over 4 eV, HSE06's gap was always wider than the measured one, mostly an edge of absorption, by 1.0 eV on average."}}, "run_times": {"this_property": ["HSE06 single point with band energies (22 atoms, 16 k-points, bands at 6 k-points): 34 s on 16 vCPUs (AMD EPYC).", "r²SCAN+SOC single point with band energies (22 atoms, 30 k-points, with a search for the band edges over many further k-points): 21 s on 16 vCPUs (AMD EPYC).", "Together these used 15 vCPU-minutes.", "Of these, the runs added for a study of the band edges with spin–orbit coupling (methods run: r²SCAN+SOC) used 5.6 vCPU-minutes.", "A calculation may also rest on runs that weren't added for it."]}}